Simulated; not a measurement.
{"title": "Diffusion of Au through RhSi, as an interstitial", "series": ["Au in silicides, between the sites", "Guests in RhSi, between the sites"], "method": "Plane-wave PAW DFT in our DFT code, in a neutral periodic cell of the ideal crystal, of fixed size, at 0 K, with no zero-point energy or spin–orbit coupling. The learned potential PET-OMat-S 1.0 proposed starting structures, and gives none of the values. r²SCAN relaxed them with quicker settings: a 2×2×2 k-mesh, a smearing of 0.2 eV, coarser grids, larger cores for a host's late metals, and plane waves that fade out around 390 eV. r²SCAN's energies are single points at those structures, on a 6×6×5 mesh (interpolated from a coarser one) with that cutoff at 450 eV and a search for lower electronic and magnetic states, and are extrapolated from a smearing of 0.1 eV to none. PBEsol, RPBE and optB86b-vdW gave single points on the coarse mesh, with spin only where r²SCAN has moments and with those structures stretched to each one's own lattice, and take r²SCAN's correction for the mesh.", "search": "The potential found 18 forms and tried 66 paths between them. r²SCAN then made 22 relaxations, screened the saddles that could matter by single points, and made 14 climbing-image elastic bands, from bent starts. No saddle's vibrations were calculated. The search lets the guest push out a host atom that stays near, but adds no other defect to the ideal crystal. This is diffusion through the perfect lattice, while in a real film grain boundaries are often much faster.", "definitions": "The migration barrier is the highest saddle of the lowest path found on which the guest can travel without end, over the defect's lowest form. The highest saddle over the guest's own element is the solution energy plus the barrier. The guest comes from face-centred cubic Au. A relaxation volume is by how much the defect would swell the crystal at a fixed shape (which the bulk modulus also assumes), and directions are on the conventional cell's three axes.", "known_errors": "Interstitials' barriers in compounds haven't been checked against measurements. In tests, a final mesh 1.6 times as dense moved 9 barriers by 0.01 eV on average (0.4% of their size, and 0.03 eV at most), and 21 vacancies' formation energies by 0.03 eV on average (1.4% of their size, and 0.13 eV at most). Cells of twice the size moved 14 barriers by 0.09 eV on average (3.0% of their size, and 0.39 eV at most), and 12 vacancies' formation energies by 0.07 eV on average (2.3% of their size, and 0.29 eV at most). VASP in our DFT code's place moved 7 barriers by 0.01 eV on average (0.3% of their size, and 0.02 eV at most), and 4 vacancies' formation energies by 0.01 eV on average (0.3% of their size, and 0.02 eV at most). The search can miss a lower path or form. Of 53 routes that a test searched again, twice as hard and with other potentials, 4 ended with a saddle or a resting form over 0.1 eV lower, and 2 with one that much higher, by up to 23% of the barrier. ", "host": {"name": "RhSi", "structure": "MnP type", "space_group": "Pnma (62)", "r²SCAN lattice constants, Å": [5.545, 3.092, 6.376], "r²SCAN bulk modulus, GPa": 218, "supercell": "96 sites, at least 11.26 Å from their images", "formation energy, eV per atom": {"r²SCAN": -0.85, "PBEsol": -0.88, "RPBE": -0.79, "optB86b-vdW": -0.78}, "r²SCAN mean Bader charges, e": {"Rh": -0.81, "Si": 0.81}, "r²SCAN chemical potentials, in eV from the pure elements'": {"Rh-rich": {"Rh": 0.0, "Si": -1.69}, "Si-rich": {"Rh": -1.69, "Si": 0.0}}}, "values": {"migration barrier, eV": {"r²SCAN": 0.87, "PBEsol": 0.84, "RPBE": 0.83, "optB86b-vdW": 0.85}, "solution energy, eV": {"r²SCAN": 3.9, "PBEsol": 3.87, "RPBE": 3.6, "optB86b-vdW": 3.61}, "highest saddle over the guest's own element, eV": {"r²SCAN": 4.76, "PBEsol": 4.71, "RPBE": 4.43, "optB86b-vdW": 4.46}, "directions": "That barrier is for travel along [0 1 0] or any equivalent.", "migration barrier in all three dimensions, eV": {"r²SCAN": 1.66, "PBEsol": 1.64, "RPBE": 1.58, "optB86b-vdW": 1.69}, "agreement": "r²SCAN, PBEsol, RPBE and optB86b-vdW put the migration barrier from 0.83 to 0.87 eV, a spread of 5% of r²SCAN's value."}, "rates": {"about": "Each is log₁₀ of a rate in s⁻¹, as ν exp(−E/kT) with that functional's energy. ν is 1.2 THz, the frequency in a sine-shaped well of the limiting hop's r²SCAN height, length and mass. That leaves out the entropy and the number of equivalent hops, which can add two or more decades, and an error of 0.1 eV is 0.75 decades at 400 °C.", "one interstitial's passages over the highest saddle": {"100 °C": {"r²SCAN": 0.4, "PBEsol": 0.8, "RPBE": 0.9, "optB86b-vdW": 0.6}, "400 °C": {"r²SCAN": 5.6, "PBEsol": 5.8, "RPBE": 5.9, "optB86b-vdW": 5.7}, "800 °C": {"r²SCAN": 8.0, "PBEsol": 8.2, "RPBE": 8.2, "optB86b-vdW": 8.1}}}, "the lowest form, in r²SCAN": {"form": "The guest is on a site of Rh, 0.45 Å from its centre. An atom of Rh (2.6 Å from the guest) lies off the sites, 2.2 Å from an atom of Si.", "guest's nearest atoms' distances, Å": {"Si": [2.38, 2.44, 2.46, 2.78, 2.81], "Rh": [2.6, 2.72, 2.84, 2.84, 3.0, 3.09]}, "guest's Bader charge, e": -0.81, "guest's Bader volume, Å³": 18.5, "guest's moment, μB": 0.0, "relaxation volume, Å³": 24.9, "atoms around the guest (x y z from it, Å)": "Si 1.79 0.35 -1.54; Si -1.90 -1.34 -0.74; Si 0.96 -1.31 1.85; Rh -1.12 1.78 1.54; Rh -0.07 -1.26 -2.40; Si -1.88 1.93 -0.66; Si 1.10 1.93 1.73; Rh 2.68 0.31 0.87; Rh -0.11 -2.83 0.24; Rh -0.09 1.91 -2.31; Rh -2.97 0.07 0.86; Si -1.34 0.21 3.06"}, "the highest saddle, in r²SCAN": {"on a hop in which": "the guest moves 3.09 Å, an atom of Si moves 2.1 Å and an atom of Si moves 2.1 Å", "guest's nearest atoms' distances, Å": {"Si": [2.25, 2.25, 2.31, 2.42], "Rh": [2.58, 2.58, 2.69, 2.69, 2.74, 2.74]}, "guest's Bader charge, e": -1.62, "guest's Bader volume, Å³": 18.0, "guest's moment, μB": 0.0, "relaxation volume, Å³": 25.9, "atoms around the guest (x y z from it, Å)": "Si 0.26 -1.84 1.27; Si 0.26 1.84 1.27; Si -2.31 0.00 -0.08; Si 0.87 0.00 -2.26; Rh -0.97 -1.89 -1.46; Rh -0.97 1.89 -1.46; Rh 1.92 -1.75 -0.69; Rh 1.92 1.75 -0.69; Rh -0.86 0.00 2.60; Rh 1.93 0.00 1.95"}, "path": {"about": "Energies here are r²SCAN's with the quicker settings, over form A, which is the lowest with the final ones. These hops can be repeated without end, and each round advances the guest by 3.09 Å along [0 1 0] on average.", "forms": {"A": {"energy, eV": 0.0, "form": "The guest is on a site of Rh, 0.45 Å from its centre. An atom of Rh (2.6 Å from the guest) lies off the sites, 2.2 Å from an atom of Si."}, "B": {"energy, eV": 0.21, "form": "The guest is on a site of Si, 0.23 Å from its centre. An atom of Si lies off the sites, 2.29 Å from the guest."}}, "hops": [{"from": "B", "to": "B", "in which": "the guest moves 3.09 Å, an atom of Si moves 2.1 Å and an atom of Si moves 2.1 Å", "top, eV": 0.87}]}, "run_times": ["r²SCAN relaxation of the perfect supercell, in our DFT code (96 atoms): 36 s on 16 vCPUs (AMD EPYC).", "r²SCAN single points at the full cutoff, on the fine mesh with a search for lower electronic states, and on the coarse mesh, in our DFT code, 5 runs (96 to 97 atoms): 27 to 65 s each on one H100.", "single points in PBEsol, RPBE, optB86b-vdW, in our DFT code, 2 runs (96 to 97 atoms): 8 to 28 s each on one H100.", "relaxations of a reference crystal or molecule in each functional, in our DFT code, 8 runs (1 to 8 atoms): 6 to 69 s each on 8 vCPUs (AMD EPYC, Intel Xeon).", "a search for forms and paths with the learned potential PET-OMat-S 1.0, which only proposes structures, 2 runs (97 atoms): 755 to 1,192 s each on 8 vCPUs (AMD EPYC, Intel Xeon).", "a stretch of the search for the lowest path, which is many r²SCAN relaxations and elastic bands, in our DFT code (97 atoms): 249 s on one H100."]}